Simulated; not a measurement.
{"material": "P6₃mc AlN(10-10) on P6₃mc BeO(10-10)", "family": "junctions of semiconductors and insulators", "design": {"substrate": "BeO", "film": "AlN", "fit": 1}, "method": "One abrupt interface between two stoichiometric slabs in vacuum, at 0 K, with the film strained to the substrate. Indices are on the axes of each space group's standard setting. Each crystal was relaxed beforehand in r²SCAN+rVV10 in VASP. The learned potential PET-MAD ranked its faces and endings, and with D3 chose the arrangement, and but for magnetic metals and some other magnets set the film's thinning and inner displacements and each slab's far face, which DFT holds as they are. r²SCAN+rVV10 in our DFT code (PAW, 480 eV, dipole correction) relaxed up to 6 Å on each side of the interface, and the same atoms of each slab alone, for up to three pairs of endings. The values are those of the pair with the highest work of separation less the cost of its two cuts, which is the potential's less what the bare slabs gain in DFT. Band edges are those of the unstrained bulk crystals in HSE06, plus any spin–orbit shift from r²SCAN in VASP, lined up by the atoms' potentials in each slab's middle, and followed to the interface along any field there.", "check_against_measurements": {"summary": "The valence offsets were compared with published measurements on 103 pairs, whatever face was measured, and the conduction offsets on 40, many of them derived from measured gaps. They were 0.91 and 0.93 eV off (root mean square). Half of the valence offsets were within 0.38 eV, but 19 missed by over 1 eV, and the worst by 3.9 eV. Sorted afterwards, those with a face that is said to be made neutral by a partly filled plane, or with a warning of a field, did no better than predicting no change, and those with a gap of over 6 eV were about 1.2 eV off. The work and the dipole are unchecked. About a fifth of the library was added after this comparison: most of its magnets, ordered alloys and semimetals, every crystal of over 24 atoms, and those with Pr, Nd or a noble gas.", "properties": {"valence offset": {"bar": "missed, with a mean error in a change of 0.92 eV, against a bar of 0.35 and 1.76 for predicting no change", "least_change_taken_as_resolved": "0.95 eV"}, "conduction offset": {"bar": "missed, with a mean error in a change of 0.70 eV, against a bar of 0.35 and 1.42 for predicting no change", "least_change_taken_as_resolved": "0.95 eV"}}}, "warnings": ["Nothing tests how far the two crystals would react in time, or whether this interface could be grown. Other faces, endings or oxygen contents can give very different values."], "substrate": {"formula": "BeO", "space_group": "P6_3mc", "lattice_lengths_A": [2.689, 2.689, 4.366], "face": "(10-10)", "cells_in_the_ending": 1, "outer_planes_before_relaxing": "BeO, BeO at 0.8 Å, BeO at 2.3 Å", "on_the_relaxed_bare_face": "each element's outermost atom lies at a depth of 0.0 Å for O and 0.2 Å for Be", "hse06_gap_eV": 9.59, "r2scan_rvv10_gap_without_spin_orbit_coupling_eV": 8.51, "spin_orbit_coupling_included": false, "bare_ionisation_energy_eV": 8.48, "bare_electron_affinity_eV": -1.11}, "film": {"formula": "AlN", "space_group": "P6_3mc", "lattice_lengths_A": [3.102, 3.102, 4.972], "face": "(10-10)", "cells_in_the_ending": 1, "outer_planes_before_relaxing": "AlN, AlN at 0.9 Å, AlN at 2.7 Å", "on_the_relaxed_bare_face": "each element's outermost atom lies at a depth of 0.0 Å for N and 0.2 Å for Al", "note": "The lattice lengths are the unstrained crystal's, and the bare levels the strained film's.", "hse06_gap_eV": 5.64, "r2scan_rvv10_gap_without_spin_orbit_coupling_eV": 4.88, "spin_orbit_coupling_included": false, "bare_ionisation_energy_eV": 6.93, "bare_electron_affinity_eV": 1.28}, "fit": "3 cells of AlN(10-10) on 4 of BeO(10-10), with [0001] along [1-21-3], in 47.0 Å² and 196 atoms; the film is strained by +4.4% and −2.8% in the plane and −0.1% along its normal", "values": {"valence_offset_eV": 1.82, "conduction_offset_eV": -2.14, "work_of_separation_J_per_m2": 1.23, "shortest_distance_across_A": 1.69, "interface_dipole_eV": 0.26, "alignment": "straddling (type I), with the lower conduction edge in AlN and the higher valence edge in AlN"}, "standard_errors": {}, "definitions": {"valence_offset_eV": "The film's valence edge less the substrate's.", "conduction_offset_eV": "The film's conduction edge less the substrate's.", "work_of_separation_J_per_m2": "The energy to part the interface into two relaxed slabs, with the film still strained.", "shortest_distance_across_A": "The shortest distance between an atom of the substrate and one of the film.", "interface_dipole_eV": "How far joining raises the film's levels against the substrate's, from where a common vacuum level puts them."}, "search": ["the learned potential PET-MAD, with D3's dispersion, relaxed 32 placings, and has a work of separation of 1.39 J/m² for this one", "BeO ends, before relaxing and in one cell of its face, in BeO, BeO at 0.8 Å, BeO at 2.3 Å", "AlN ends, before relaxing and in one cell of its face, in AlN, AlN at 0.9 Å, AlN at 2.7 Å"], "other_endings": [], "bonding": "shortest distance across 1.69 Å (N–Be, the film's atom first); contacts within 1.17 times their covalent radii and 0.7 Å of both atoms' shortest: N–Be 4.3 per nm² at 1.69–1.80 Å, Al–O 4.3 per nm² at 1.92–1.93 Å", "structure": {"cell_A": [[2.689, 4.366, 0.0], [-8.066, 4.366, 0.0], [0.0, 0.0, 48.0]], "symbols": "Be O Be O Be O Be O Be O Be O Be O Be O Be O Be O Be O Be O Be O Be O Be O Be O Be O Be O Be O Be O Be O Be O Be O Be O Be O Be O Be O Be O Be O Be O Be O Be O Be O Be O Be O Be O Be O Be O Be O Be O Be O Be O Be O Be O Be O Be O Be O Be O Be O Be O Be O Be O Be O Be O Be O Be O Al N Al N Al N Al N Al N Al N Al N Al N Al N Al N Al N Al N Al N Al N Al N Al N Al N Al N Al N Al N Al N Al N Al N Al N Al N Al N Al N Al N Al N Al N Al N Al N Al N Al N Al N Al N Al N Al N Al N Al N Al N Al N", "substrate_atoms": 112, "positions_from_the_learned_potential_A": [[-5.38, 4.23, 7.49], [-2.69, 7.11, 7.27], [-4.03, 6.56, 7.9], [-4.04, 4.9, 7.97], [-6.72, 4.35, 9.59], [-4.03, 7.09, 9.56], [-2.69, 6.56, 10.31], [-2.69, 4.9, 10.32], [-5.38, 4.37, 11.88], [-2.69, 7.08, 11.88], [-4.03, 6.55, 12.65], [-4.03, 4.9, 12.65], [-6.72, 4.37, 14.2], [-4.03, 7.08, 14.2], [-2.69, 6.55, 14.98], [-2.69, 4.9, 14.98], [-5.38, 4.37, 16.53], [-2.69, 7.08, 16.53], [-4.03, 6.55, 17.31], [-4.03, 4.9, 17.31], [-6.71, 4.38, 18.85], [-4.01, 7.09, 18.85], [-5.37, 6.55, 19.53], [-5.33, 4.93, 19.61], [-5.37, 4.42, 21.2], [-2.66, 7.16, 21.12], [-4.0, 6.56, 21.56], [-3.9, 5.1, 22.09], [-2.69, 4.23, 7.49], [-2.69, 2.74, 7.27], [-4.03, 2.2, 7.9], [-1.35, 4.9, 7.97], [-4.03, 4.35, 9.59], [-4.03, 2.72, 9.56], [-2.69, 2.19, 10.31], [-0.0, 4.9, 10.32], [-2.69, 4.37, 11.88], [-2.69, 2.72, 11.88], [-1.34, 6.55, 12.65], [-1.34, 4.9, 12.65], [-4.03, 4.37, 14.2], [-4.03, 2.72, 14.2], [-2.69, 2.18, 14.98], [-0.0, 4.9, 14.98], [-2.69, 4.37, 16.53], [-2.69, 2.72, 16.53], [-1.34, 6.55, 17.31], [-1.34, 4.9, 17.31], [-4.0, 4.37, 18.86], [-4.01, 2.72, 18.86], [-2.64, 6.55, 19.59], [-2.67, 4.9, 19.7], [-2.63, 4.34, 21.29], [-2.78, 2.72, 21.34], [-4.18, 2.29, 22.13], [-1.29, 4.86, 22.09], [-5.38, 8.59, 7.49], [-5.38, 7.11, 7.27], [1.34, 2.2, 7.9], [-6.72, 4.9, 7.97], [1.34, 4.35, 9.59], [1.34, 2.72, 9.56], [-5.38, 6.56, 10.31], [-5.38, 4.9, 10.32], [-5.38, 8.73, 11.88], [-5.38, 7.08, 11.88], [-6.72, 6.55, 12.65], [-6.72, 4.9, 12.65], [1.34, 4.37, 14.2], [1.34, 2.72, 14.2], [-5.38, 6.55, 14.98], [-5.38, 4.9, 14.98], [-5.38, 8.73, 16.53], [-5.38, 7.08, 16.53], [-6.72, 6.55, 17.31], [-6.72, 4.9, 17.31], [1.33, 4.37, 18.85], [1.32, 2.72, 18.87], [-0.07, 2.15, 19.62], [0.0, 0.53, 19.58], [0.0, 0.04, 21.19], [-5.37, 7.11, 21.16], [-6.78, 6.45, 21.53], [-6.68, 4.98, 21.78], [-0.0, 4.23, 7.49], [-0.0, 2.74, 7.27], [-1.35, 2.2, 7.9], [1.34, 4.9, 7.97], [-1.34, 4.35, 9.59], [-1.35, 2.72, 9.56], [-0.0, 2.19, 10.31], [-0.0, 0.54, 10.32], [-0.0, 4.37, 11.88], [-0.0, 2.72, 11.88], [-1.34, 2.18, 12.65], [1.34, 4.9, 12.65], [-1.34, 4.37, 14.2], [-1.34, 2.72, 14.2], [-0.0, 2.18, 14.98], [-0.0, 0.53, 14.98], [-0.0, 4.37, 16.53], [-0.0, 2.72, 16.53], [-1.34, 2.18, 17.31], [1.34, 4.9, 17.31], [-1.36, 4.36, 18.86], [-1.38, 2.72, 18.88], [-2.71, 2.17, 19.69], [-0.04, 4.9, 19.62], [-0.0, 4.28, 21.13], [-0.08, 2.67, 21.2], [-1.69, 1.83, 22.21], [1.31, 4.76, 21.79], [-0.49, 1.42, 40.54], [0.45, 2.9, 40.73], [-0.58, 4.19, 39.98], [-2.23, 1.45, 39.92], [-1.9, 2.05, 38.07], [-0.88, 3.66, 38.11], [-1.91, 4.94, 37.22], [-3.57, 2.2, 37.22], [-0.56, 1.31, 35.43], [0.47, 2.94, 35.44], [-0.56, 4.22, 34.54], [-2.22, 1.48, 34.53], [-1.9, 2.04, 32.75], [-0.88, 3.67, 32.76], [-1.9, 4.95, 31.85], [-3.57, 2.21, 31.85], [-0.56, 1.31, 30.07], [0.47, 2.94, 30.08], [-0.56, 4.22, 29.17], [-2.22, 1.48, 29.17], [-1.91, 2.05, 27.4], [-0.89, 3.68, 27.4], [-1.91, 4.96, 26.5], [-3.56, 2.2, 26.5], [-0.55, 1.32, 24.72], [0.39, 3.0, 24.64], [-0.57, 4.44, 23.79], [-2.16, 1.6, 23.86], [-5.87, 4.33, 40.54], [-4.93, 5.81, 40.73], [-5.96, 7.1, 39.98], [-7.61, 4.36, 39.92], [-7.27, 4.96, 38.07], [-6.26, 6.58, 38.11], [0.78, 3.48, 37.22], [-0.88, 0.75, 37.22], [-5.94, 4.22, 35.43], [-4.91, 5.85, 35.44], [-5.94, 7.13, 34.54], [-7.6, 4.39, 34.53], [-7.28, 4.95, 32.75], [-6.25, 6.58, 32.76], [0.79, 3.49, 31.85], [-0.88, 0.76, 31.85], [-5.94, 4.22, 30.07], [-4.91, 5.85, 30.08], [-5.94, 7.13, 29.17], [-7.6, 4.39, 29.17], [-7.27, 4.92, 27.36], [-6.27, 6.58, 27.37], [0.76, 3.54, 26.5], [-0.89, 0.78, 26.53], [-5.92, 4.1, 24.63], [-4.94, 5.76, 24.72], [-5.91, 7.21, 24.16], [-7.64, 4.3, 24.12], [-3.18, 2.88, 40.54], [-2.24, 4.35, 40.73], [-3.27, 5.65, 39.98], [-4.92, 2.9, 39.92], [-4.58, 3.51, 38.07], [-3.57, 5.12, 38.11], [-4.6, 6.39, 37.22], [-6.26, 3.66, 37.22], [-3.25, 2.77, 35.43], [-2.22, 4.39, 35.44], [-3.25, 5.68, 34.54], [-4.91, 2.94, 34.53], [-4.59, 3.49, 32.75], [-3.57, 5.12, 32.76], [-4.59, 6.4, 31.85], [-6.25, 3.67, 31.85], [-3.25, 2.77, 30.07], [-2.22, 4.39, 30.08], [-3.25, 5.68, 29.17], [-4.91, 2.94, 29.17], [-4.58, 3.48, 27.4], [-3.57, 5.11, 27.41], [-4.58, 6.39, 26.51], [-6.22, 3.62, 26.5], [-3.24, 2.77, 24.73], [-2.24, 4.38, 24.74], [-3.3, 5.59, 23.85], [-4.87, 2.75, 23.74]], "relaxed_positions_A": [[-5.38, 4.23, 7.49], [-2.69, 7.11, 7.27], [-4.03, 6.56, 7.9], [-4.04, 4.9, 7.97], [-6.72, 4.35, 9.59], [-4.03, 7.09, 9.56], [-2.69, 6.56, 10.31], [-2.69, 4.9, 10.32], [-5.38, 4.37, 11.88], [-2.69, 7.08, 11.88], [-4.03, 6.55, 12.65], [-4.03, 4.9, 12.65], [-6.72, 4.37, 14.2], [-4.03, 7.08, 14.2], [-2.69, 6.55, 14.98], [-2.69, 4.9, 14.98], [-5.38, 4.37, 16.53], [-2.69, 7.08, 16.53], [-4.03, 6.55, 17.31], [-4.03, 4.9, 17.31], [-6.71, 4.39, 18.86], [-4.0, 7.09, 18.85], [-5.37, 6.57, 19.55], [-5.33, 4.93, 19.63], [-5.37, 4.44, 21.23], [-2.67, 7.16, 21.13], [-4.01, 6.58, 21.62], [-3.92, 5.1, 22.11], [-2.69, 4.23, 7.49], [-2.69, 2.74, 7.27], [-4.03, 2.2, 7.9], [-1.35, 4.9, 7.97], [-4.03, 4.35, 9.59], [-4.03, 2.72, 9.56], [-2.69, 2.19, 10.31], [0.0, 4.9, 10.32], [-2.69, 4.37, 11.88], [-2.69, 2.72, 11.88], [-1.34, 6.55, 12.65], [-1.34, 4.9, 12.65], [-4.03, 4.37, 14.2], [-4.03, 2.72, 14.2], [-2.69, 2.18, 14.98], [0.0, 4.9, 14.98], [-2.69, 4.37, 16.53], [-2.69, 2.72, 16.53], [-1.34, 6.55, 17.31], [-1.34, 4.9, 17.31], [-4.01, 4.37, 18.87], [-4.01, 2.72, 18.87], [-2.64, 6.55, 19.61], [-2.68, 4.89, 19.71], [-2.63, 4.33, 21.33], [-2.8, 2.71, 21.38], [-4.21, 2.27, 22.18], [-1.3, 4.84, 22.12], [-5.38, 8.59, 7.49], [-5.38, 7.11, 7.27], [1.34, 2.2, 7.9], [-6.72, 4.9, 7.97], [1.34, 4.35, 9.59], [1.34, 2.72, 9.56], [-5.38, 6.56, 10.31], [-5.38, 4.9, 10.32], [-5.38, 8.73, 11.88], [-5.38, 7.08, 11.88], [-6.72, 6.55, 12.65], [-6.72, 4.9, 12.65], [1.34, 4.37, 14.2], [1.34, 2.72, 14.2], [-5.38, 6.55, 14.98], [-5.38, 4.9, 14.98], [-5.38, 8.73, 16.53], [-5.38, 7.08, 16.53], [-6.72, 6.55, 17.31], [-6.72, 4.9, 17.31], [1.34, 4.38, 18.86], [1.33, 2.72, 18.86], [-0.06, 2.16, 19.63], [0.01, 0.53, 19.58], [0.01, 0.07, 21.21], [-5.36, 7.12, 21.15], [-6.76, 6.47, 21.54], [-6.68, 5.01, 21.8], [-0.0, 4.23, 7.49], [-0.0, 2.74, 7.27], [-1.35, 2.2, 7.9], [1.34, 4.9, 7.97], [-1.34, 4.35, 9.59], [-1.35, 2.72, 9.56], [-0.0, 2.19, 10.31], [0.0, 0.54, 10.32], [0.0, 4.37, 11.88], [0.0, 2.72, 11.88], [-1.34, 2.18, 12.65], [1.34, 4.9, 12.65], [-1.34, 4.37, 14.2], [-1.34, 2.72, 14.2], [0.0, 2.18, 14.98], [0.0, 0.53, 14.98], [0.0, 4.37, 16.53], [0.0, 2.72, 16.53], [-1.34, 2.18, 17.31], [1.34, 4.9, 17.31], [-1.36, 4.36, 18.87], [-1.38, 2.72, 18.88], [-2.71, 2.17, 19.71], [-0.04, 4.9, 19.62], [-0.0, 4.28, 21.14], [-0.04, 2.7, 21.17], [-1.79, 1.78, 22.29], [1.31, 4.78, 21.79], [-0.53, 1.36, 40.61], [0.41, 2.83, 40.8], [-0.62, 4.12, 40.05], [-2.27, 1.38, 39.99], [-1.93, 1.99, 38.15], [-0.91, 3.6, 38.18], [-1.95, 4.87, 37.3], [-3.6, 2.14, 37.29], [-0.6, 1.25, 35.51], [0.43, 2.87, 35.51], [-0.59, 4.16, 34.61], [-2.26, 1.42, 34.6], [-1.94, 1.97, 32.82], [-0.91, 3.6, 32.83], [-1.94, 4.88, 31.93], [-3.6, 2.15, 31.92], [-0.6, 1.25, 30.14], [0.43, 2.87, 30.15], [-0.59, 4.16, 29.25], [-2.26, 1.42, 29.24], [-1.94, 1.98, 27.47], [-0.92, 3.61, 27.47], [-1.95, 4.9, 26.57], [-3.6, 2.14, 26.57], [-0.59, 1.25, 24.78], [0.35, 2.94, 24.7], [-0.61, 4.37, 23.84], [-2.21, 1.54, 23.92], [-5.91, 4.27, 40.61], [-4.96, 5.74, 40.8], [-5.99, 7.04, 40.05], [-7.64, 4.29, 39.99], [-7.31, 4.9, 38.15], [-6.29, 6.51, 38.18], [0.74, 3.42, 37.3], [-0.92, 0.68, 37.29], [-5.97, 4.16, 35.51], [-4.95, 5.78, 35.51], [-5.97, 7.07, 34.61], [-7.64, 4.33, 34.6], [-7.32, 4.88, 32.82], [-6.29, 6.51, 32.83], [0.75, 3.43, 31.93], [-0.91, 0.69, 31.92], [-5.97, 4.16, 30.14], [-4.95, 5.78, 30.15], [-5.97, 7.07, 29.25], [-7.64, 4.33, 29.24], [-7.31, 4.86, 27.43], [-6.3, 6.52, 27.43], [0.72, 3.47, 26.57], [-0.93, 0.71, 26.59], [-5.96, 4.04, 24.69], [-4.97, 5.69, 24.79], [-5.95, 7.14, 24.23], [-7.67, 4.22, 24.14], [-3.22, 2.81, 40.61], [-2.27, 4.29, 40.8], [-3.3, 5.58, 40.05], [-4.95, 2.84, 39.99], [-4.62, 3.44, 38.15], [-3.6, 5.05, 38.18], [-4.64, 6.33, 37.3], [-6.29, 3.59, 37.29], [-3.28, 2.7, 35.51], [-2.26, 4.33, 35.51], [-3.28, 5.61, 34.61], [-4.95, 2.87, 34.6], [-4.63, 3.43, 32.82], [-3.6, 5.06, 32.83], [-4.63, 6.34, 31.93], [-6.29, 3.6, 31.92], [-3.28, 2.7, 30.14], [-2.26, 4.33, 30.15], [-3.28, 5.61, 29.25], [-4.95, 2.87, 29.24], [-4.63, 3.42, 27.47], [-3.6, 5.04, 27.48], [-4.61, 6.32, 26.58], [-6.26, 3.56, 26.56], [-3.28, 2.72, 24.79], [-2.27, 4.33, 24.79], [-3.33, 5.54, 23.9], [-4.91, 2.71, 23.78]], "largest_force_eV_per_A": 0.069}, "run_times": ["structure search with the learned potential PET-MAD and D3 (196 atoms): 497 s on 16 vCPUs (AMD EPYC).", "r²SCAN+rVV10 potentials and edges of a bulk crystal in our DFT code, 2 runs (4 atoms): 3 to 4 s each on 16 vCPUs (AMD EPYC).", "HSE06 band edges of a bulk crystal in our DFT code, 2 runs (4 atoms): 4 to 8 s each on 16 vCPUs (AMD EPYC, Intel Xeon).", "r²SCAN+rVV10 relaxation of a slab in our DFT code, 3 runs (84 to 196 atoms): 42 to 398 s each on 16 vCPUs (AMD EPYC).", "r²SCAN+rVV10 single point of a slab in our DFT code, 3 runs (84 to 196 atoms): 18 to 74 s each on 16 vCPUs (AMD EPYC)."]}